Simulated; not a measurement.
{"formula": "Ca4Cu5Sn3", "space_group": "Cm", "property": "plasma frequency and Fermi velocity", "method": {"name": "r²SCAN", "program": "The DFT code and BoltzTraP2 26.3.1", "known_error": "In our tests on 28 metals, its plasma frequencies missed the measured ones by 13% in the median and were mostly too high, most of all in the magnets Fe and FeSn, at 1.7 and 2.6 times the measured."}, "notes": ["BoltzTraP2 interpolated the bands from 642 irreducible k-points. The sums over the Fermi surface are at 300 K, without spin–orbit coupling. The plasma frequency is Drude's, unscreened. All electrons are taken to have one mean free path λ, which isn't calculated. Correlations that make electrons heavier are left out."], "caution": "The crystal's structure or ground state is in some doubt; see the notes after the results.", "structure": {"cell": {"a": 10.803, "b": 4.522, "c": 10.505, "beta": 93.45}, "sites": [["Ca", "2a", 0, 0, 0], ["Ca", "2a", 0.1944, 0, 0.2791], ["Ca", "2a", 0.4955, 0, 0.4718], ["Ca", "2a", 0.7034, 0, 0.7852], ["Cu", "2a", 0.203, 0, 0.5738], ["Cu", "2a", 0.4103, 0, 0.7874], ["Cu", "2a", 0.4897, 0, 0.1849], ["Cu", "2a", 0.7041, 0, 0.0883], ["Cu", "2a", 0.9038, 0, 0.2599], ["Sn", "2a", 0.295, 0, 1.0032], ["Sn", "2a", 0.7912, 0, 0.487], ["Sn", "2a", 0.9929, 0, 0.6932]], "relaxed_in": "r²SCAN", "starting_structure": "a guess, made by putting other elements into a known structure and scaling its cell"}, "values": {"plasma_frequency_eV": 2.63, "rms_fermi_velocity_1e5_m_per_s": 4.32, "resistivity_times_mean_free_path_1e-16_ohm_m2": 36.6, "lowest_plasma_frequency_eV": 1.74, "highest_plasma_frequency_eV": 3.4, "resistivity_times_mean_free_path_along_best_axis_1e-16_ohm_m2": 22.5, "resistivity_times_mean_free_path_along_worst_axis_1e-16_ohm_m2": 72.7}, "ground_state": {"method": "r²SCAN", "program": "dft", "energy_above_hull_meV_per_atom": 80, "magnetic_order": "none"}, "notes_on_the_results": {"notes": ["The plasma frequency is 3.40 eV along b, 2.47 at 9° from [10−1] and 1.74 at 11° from [101], with a root mean square of 2.63. On their own k-mesh, these sums have 0.30 states per eV and atom at the Fermi level.", "The resistivity times λ is 22.5 × 10⁻¹⁶ Ω m² along b, 42.2 at 16° from [10−1] and 72.7 at 18° from [101], with a harmonic mean of 36.6.", "The remaining notes are on the crystal's structure and ground state.", "The crystal's relaxation moved far from the starting structure."]}, "run_times": {"this_property": ["r²SCAN single point with band energies, 5 runs (12 atoms, 180 k-points): from 15 s (bands at 86 k-points) to 71 s (bands at 642 k-points) on 16 vCPUs (AMD EPYC), summing to 3.8 min.", "BoltzTraP2, band interpolation and Boltzmann transport, 3 runs (12 atoms, 5 bands): from 3 s (86 irreducible k-points) to 5 s (642 irreducible k-points) on 4 vCPUs (AMD EPYC), summing to 12 s.", "Together these used 61 vCPU-minutes."]}}